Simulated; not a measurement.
{"formula": "Ba9Al4", "space_group": "I4/m", "property": "plasma frequency and Fermi velocity", "method": {"name": "r²SCAN", "program": "The DFT code and BoltzTraP2 26.3.1", "known_error": "In our tests on 28 metals, its plasma frequencies missed the measured ones by 13% in the median and were mostly too high, most of all in the magnets Fe and FeSn, at 1.7 and 2.6 times the measured."}, "notes": ["BoltzTraP2 interpolated the bands from 1076 irreducible k-points. The sums over the Fermi surface are at 300 K, without spin–orbit coupling. The plasma frequency is Drude's, unscreened. All electrons are taken to have one mean free path λ, which isn't calculated. Correlations that make electrons heavier are left out.", "These are the figures of the magnetic order that is given, and can change much with that order."], "caution": "The crystal's structure or ground state is in some doubt; see the notes after the results.", "values": {"plasma_frequency_eV": 1.49, "rms_fermi_velocity_1e5_m_per_s": 1.75, "resistivity_times_mean_free_path_1e-16_ohm_m2": 42.2, "lowest_plasma_frequency_eV": 1.43, "highest_plasma_frequency_eV": 1.61, "resistivity_times_mean_free_path_along_best_axis_1e-16_ohm_m2": 35.8, "resistivity_times_mean_free_path_along_worst_axis_1e-16_ohm_m2": 46.3, "spin_polarisation_of_current_percent": -3}, "structure": {"cell": {"a": 13.881, "c": 5.917}, "sites": [["Ba", "2a", 0, 0, 0], ["Ba", "8h", 0.1163, 0.368, 0], ["Ba", "8h", 0.3116, 0.6098, 0], ["Al", "8h", 0.1008, 0.761, 0]], "relaxed_in": "r²SCAN", "starting_structure": "a guess, made by putting other elements into another crystal's structure, and relaxing or resizing it with learned potentials"}, "ground_state": {"method": "r²SCAN", "program": "dft", "energy_above_hull_meV_per_atom": 51, "magnetic_order": "ferromagnetic", "kind_of_order_is_decided_in_this_method": false}, "notes_on_the_results": {"notes": ["The plasma frequency is 1.43 eV in the ab plane and 1.61 along c, with a root mean square of 1.49.", "The resistivity times λ is 46.3 × 10⁻¹⁶ Ω m² in the ab plane and 35.8 along c, with a harmonic mean of 42.2.", "The mean plasma frequency is 1.04 eV for the majority spin and 1.07 eV for the minority spin, which add in squares. In these sums the two spins have 0.49 and 0.73 states per eV and atom, with root-mean-square velocities of 1.93 and 1.62 × 10⁵ m/s. With one relaxation time, the current's spin polarisation is 3%, in favour of the minority spin.", "The remaining notes are on the crystal's structure and ground state.", "The magnetic order is undecided, since a rougher run with opposed spins, which are slight within the atomic spheres, ended near or below parallel spins and wasn't followed up. DFT often gives a metal weak moments that the real one lacks, so this one's may not be real."]}, "run_times": {"this_property": ["r²SCAN single point with band energies, 10 runs (13 atoms, 160 k-points, spin-polarised): from 43 s (bands at 143 k-points) to 96 s (bands at 320 k-points) on 16 vCPUs, summing to 11 min.", "BoltzTraP2, band interpolation and Boltzmann transport, 5 runs (13 atoms): from 3 s (17 bands, 28 irreducible k-points) to 8 s (18 bands, 1,076 irreducible k-points) on 4 vCPUs (Intel Xeon), summing to 21 s.", "Together these used 3.1 vCPU-hours."]}}